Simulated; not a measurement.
{"reaction": "RhCl(PF3) + NH3 → RhH(NH2)Cl(PF3)", "what": "Oxidative addition in the gas: the metal inserts into the N–H bond of NH3.", "about": "One reaction of two uncharged molecules in the gas. The first is a precursor for atomic layer or chemical vapour deposition, a fragment of one or the product of its earlier exchanges, and the other a co-reactant, etchant, by-product or radical that it may meet. Such reactions run where doses overlap, and are only analogues of those on a surface. The reaction was listed by rule, so the same pair may react faster in another way, and its molecules may never have been made. Each is taken as a monomer, though some, such as BH3 and many of Al's, dimerise. Formulas show which atoms are joined, and no multiple bonds.", "method": {"program": "PySCF 2.15.1, in Gaussian basis sets with density fitting. Elements beyond Kr have scalar-relativistic core potentials, and lighter ones no relativity.", "search": "The learned potential OrbMol-v2 searched each molecule's shapes, conformers and spins. It sought the path from random guesses with the bonds half made, and by drawing the free molecules together, and followed each saddle down on both sides. Isomers of one complex are taken to interconvert freely.", "structures": "The lowest few forms of each molecule and the lowest path's saddles were relaxed in ωB97X-D3(BJ), in def2-TZVP with def2-SVP on C and H. So were that path's intermediates, and the reactants' complex and the deepest one where the potential binds them by over 34 kJ/mol, in one whole spin. That functional also gave the harmonic vibrations (by finite differences), the dipoles, the Mayer bond orders and the Hirshfeld charges, whose free atoms are spherical, spin-restricted Hartree–Fock ones.", "energies": "Single points on those structures in def2-TZVPD, with no counterpoise correction. ωB97M-V is the main method, and each molecule has the spin that is lowest in it. Open shells are unrestricted, and so is a singlet saddle, pair's complex or molecule with a partly filled d shell, where ωB97X-D3(BJ) finds that lower. Those states were tested for stability only in that functional, from which the others start. The d⁰ molecules of Cr, Ru and Os were tested too, unless a doubt says otherwise, but are taken as open shells only where all four functionals prefer that by 8 kJ/mol or more, since exact exchange favours it. Other singlet molecules are restricted and untested. r²SCAN has no exact exchange, and usually puts barriers too low. Spin–orbit coupling is left out, but for the levels of free O, OH and halogen atoms, which are from separate first-order PBE0 runs in our DFT code.", "CCSD(T)": "On restricted Hartree–Fock orbitals with a frozen core, in def2-TZVPP, plus MP2's change on going to def2-QZVPP. It isn't extrapolated to a complete basis. Transition metals' outer s and p shells, and the d shells of Ga to Br and In to I, are correlated in these valence bases with no counterpoise correction, which overbinds their saddles and complexes (by up to 26 kJ/mol, or 39%, in a few tests in MP2).", "thermal_terms": "Ideal gases at 1 bar, of rigid rotors with unscaled harmonic vibrations, each in one conformer. The entropy of modes under about 100 cm⁻¹ is damped by Grimme's formula. All the methods share these terms.", "rates": "Transition-state theory from the free reactants over each saddle, with Eckart's tunnelling. That is in series with their meeting, as hard spheres 5 Å across, and with the products' parting, by detailed balance with such a meeting (or for a single product, with its falling apart at kT/h). They're forward rates, in the limit of high pressure, with any complex in a steady state. An error of 10 kJ/mol changes one eightfold at 300 °C. The shared entropies' error can be tenfold too, and isn't in the spread."}, "known_errors": ["Against measurements on small molecules, ωB97M-V missed three of our five marks. Its reaction enthalpies are off by 7 kJ/mol on average (8%) in 27 cases with no transition metal, which passed, and by 20 (24%) in 14 with one, which missed. Its 16 rates of abstraction are off threefold on average, which passed. Its 12 other rates are off twentyfold, and their changes between like cases by 106%, which missed. The worst are its only two of transition metals: Ti(NMe2)4 with NH3 is ten million times too slow, for no known reason, and Fe(CO)4 with H2, which changes spin, 20,000 times too fast. Its 20 activation energies are off by 7 kJ/mol (42%), which missed. In that order CCSD(T), which lacks that Ti case, is off by 6%, 16%, elevenfold, eightfold and 21%. Four more cases have no calculated rate. Nearly all the rates are of silanes and germanes, and none is of Mo, W, Ru, Rh or Ir, nor of an exchange between centres, a silylation, an addition to an oxo or a transfer of O.", "In 47 random cases with a rate, most of them small, a separate search from other random starts gave one over ten times higher in 1 (2%), by 300,000 times, and over ten times lower in 2.", "DFT refines only the potential's lowest saddle for a stage, unless that fails. "], "molecules": {"RhCl(PF3)": {"spin": "triplet", "other_spins_over_it_kJ_mol": {"singlet, as one determinant that mixes spins (⟨S²⟩ is 0.83 in ωB97M-V), so the pure spin's gap can be twice this": {"ωB97M-V": 23.7, "PW6B95-D3(BJ)": 21.1, "PBE0-D3(BJ)": 24.2, "r²SCAN-D4": 28.0}}, "charges_e": ["Rh +0.35"], "dipole_D": 4.16, "symmetry_number": 3}, "NH3": {"spin": "singlet", "reacting_bonds": ["N–H 1.01 Å, order 1.00"], "charges_e": ["N -0.33"], "dipole_D": 1.7, "symmetry_number": 3}, "RhH(NH2)Cl(PF3)": {"spin": "singlet", "reacting_bonds": ["Rh–N 1.92 Å, order 1.09", "Rh–H 1.50 Å, order 0.90"], "charges_e": ["Rh +0.34"], "dipole_D": 4.04, "symmetry_number": 1}}, "the_parted_bond_in_the_product": "N–H 2.32 Å, order 0.03", "reaction_enthalpy_at_298_K_kJ_mol": {"ωB97M-V": -20.8, "PW6B95-D3(BJ)": -26.1, "PBE0-D3(BJ)": -33.0, "r²SCAN-D4": -76.2, "CCSD(T)": -56.7, "range": "55.4 kJ/mol, 130% of their mean size", "signs": "agree"}, "of_which_zero_point_kJ_mol": 2.4, "reaction_entropy_at_298_K_J_mol_K": -152.8, "ωB97M-V_reaction_free_energy_at_1_bar_kJ_mol": {"100 °C": 36.3, "200 °C": 51.6, "300 °C": 66.6, "400 °C": 81.4}, "paths": [{"whole_spin": "singlet", "tries": 192, "path": "The lowest found. A lower one may exist.", "stages": [{"saddle_between": "the reactants' complex and the product, by descents in DFT", "imaginary_mode_cm-1": "972i", "enthalpy_over_the_free_reactants_at_298_K_kJ_mol": {"ωB97M-V": 18.6, "PW6B95-D3(BJ)": 12.3, "PBE0-D3(BJ)": 4.9, "r²SCAN-D4": -31.1, "CCSD(T)": -21.9, "range": "49.7 kJ/mol, 280% of their mean size", "signs": "differ"}, "of_which_zero_point_kJ_mol": -1.2, "entropy_at_298_K_J_mol_K": -154.2, "parting": ["N–H 1.57 Å, order 0.33"], "forming": ["Rh–N 2.01 Å, order 0.74", "Rh–H 1.55 Å, order 0.64"], "charge_on_the_first_reactants_atoms_e": 0.06, "structure_Å": "Rh 0.00 0.00 0.00; Cl -2.26 0.29 -0.02; F 1.43 2.05 -1.83; P 0.03 1.58 -1.32; F -0.69 1.46 -2.68; F -0.53 2.95 -0.86; N 1.88 -0.37 0.59; H 1.21 -0.52 -0.82; H 2.53 0.41 0.52; H 2.40 -1.20 0.31"}]}, {"whole_spin": "triplet", "tries": 192, "path": "The lowest found. A lower one may exist.", "stages": [{"saddle_between": "the reactants' complex and the product, by descents in DFT", "imaginary_mode_cm-1": "1131i", "enthalpy_over_the_free_reactants_at_298_K_kJ_mol": {"ωB97M-V": 106.6, "PW6B95-D3(BJ)": 99.8, "PBE0-D3(BJ)": 91.6, "r²SCAN-D4": 56.0, "CCSD(T)": 90.8, "range": "50.6 kJ/mol, 57% of their mean size", "signs": "agree"}, "of_which_zero_point_kJ_mol": -7.8, "entropy_at_298_K_J_mol_K": -129.2, "parting": ["N–H 1.59 Å, order 0.35"], "forming": ["Rh–N 2.02 Å, order 0.64", "Rh–H 1.61 Å, order 0.62"], "charge_on_the_first_reactants_atoms_e": -0.02, "spin_on_them": 1.57, "structure_Å": "Rh 0.00 0.00 0.00; Cl 0.42 -1.56 1.68; F 2.38 -1.67 -1.31; P 0.85 -1.44 -1.42; F 0.77 -1.13 -2.95; F 0.38 -2.92 -1.46; N -0.29 1.95 0.47; H 0.40 1.33 -0.82; H -0.98 2.52 -0.01; H 0.49 2.54 0.75"}], "lowest_complexes_found": [{"what": "the reactants' complex", "enthalpy_over_the_free_reactants_at_298_K_kJ_mol": {"ωB97M-V": -91.5, "PW6B95-D3(BJ)": -88.3, "PBE0-D3(BJ)": -92.7, "r²SCAN-D4": -101.2, "range": "12.9 kJ/mol, 14% of their mean size", "signs": "agree"}, "entropy_at_298_K_J_mol_K": -124.6, "parting": ["N–H 1.02 Å, order 0.97"], "forming": ["Rh–N 2.29 Å, order 0.32", "Rh–H 2.66 Å, order 0.00"], "charge_on_the_first_reactants_atoms_e": -0.2, "spin_on_them": 1.9}]}], "rates": {"whole_spin": "singlet", "°C": [100, 200, 300, 400], "log10_rate_constant_cm3_per_molecule_and_s": {"ωB97M-V": [-16.8, -16.2, -15.7, -15.3], "PW6B95-D3(BJ)": [-15.9, -15.5, -15.1, -14.8], "PBE0-D3(BJ)": [-14.9, -14.7, -14.4, -14.3], "r²SCAN-D4": [-10.2, -10.9, -11.3, -11.5], "CCSD(T)": [-11.4, -11.9, -12.1, -12.3], "range": [6.6, 5.3, 4.4, 3.8]}, "ωB97M-V_log10_chance_per_collision": [-7.5, -7.0, -6.5, -6.2], "ωB97M-V_limited_at_300_°C_by": "a saddle", "ωB97M-V_tunnelling_factor_at_the_highest_saddle": [1.9, 1.5, 1.3, 1.2]}, "doubts": ["A single product has to lose its energy in collisions, so at a reactor's low pressure the rate can be far lower, or the product may fall apart in another way.", "Some of these results are doubtful; see the notes after them."], "notes_on_the_results": {"doubts": ["In ωB97X-D3(BJ) RhH(NH2)Cl(PF3) has a singlet form at least 38 kJ/mol lower, in which a new P–N bond has formed, so it may not last.", "The rate is the singlet path's, which the reactants in their lowest spins can reach only by a change of spin. That crossing wasn't calculated, and can make it far slower.", "The triplet path, which the reactants enter with no crossing, gives a log10 rate constant of -22.4 at 300 °C in ωB97M-V, which is what would remain if they never crossed on the way in."]}, "run_times": ["search over shapes, conformers and spins, with the learned potential OrbMol-v2, 3 runs (4 to 10 atoms): 12 to 33 s each on 4 vCPUs (AMD EPYC, Intel Xeon).", "ωB97X-D3(BJ) relaxations and vibrations, and single points in four functionals, in PySCF (6 atoms): 1,642 s on 16 vCPUs (AMD EPYC).", "ωB97X-D3(BJ) relaxations and vibrations, and single points in four functionals, in PySCF (4 atoms): 16 s on 4 vCPUs (AMD EPYC).", "ωB97X-D3(BJ) relaxations and vibrations, and single points in four functionals, in PySCF (10 atoms): 1,211 s on 8 vCPUs (AMD EPYC).", "search for a reaction's path, with the learned potential OrbMol-v2, 4 runs (10 atoms): 196 to 465 s each on 16 vCPUs (AMD EPYC).", "ωB97X-D3(BJ) saddle search and vibrations, and single points in four functionals, in PySCF, 2 runs (10 atoms): 1,259 to 3,014 s each on 8 vCPUs (AMD EPYC).", "CCSD(T) in a triple-zeta basis, and MP2 in that and a quadruple-zeta one, in PySCF, 3 runs (6 to 10 atoms): 1,530 to 2,657 s each on 16 vCPUs (AMD EPYC).", "ωB97X-D3(BJ) relaxation of a complex, its vibrations, and single points in four functionals, in PySCF (10 atoms): 1,881 s on 8 vCPUs (AMD EPYC).", "CCSD(T) in a triple-zeta basis, and MP2 in that and a quadruple-zeta one, in PySCF (10 atoms): 8,822 s on 32 vCPUs (Intel Xeon).", "CCSD(T) in a triple-zeta basis, and MP2 in that and a quadruple-zeta one, in PySCF (4 atoms): 8 s on 4 vCPUs (AMD EPYC)."]}